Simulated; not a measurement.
{"formula": "Ag2PO4", "space_group": "P-1", "property": "band gap", "method": {"name": "HSE06, without phonons or spin–orbit coupling", "program": "dft", "known_error": "We have no test on such magnets, and in our tests on 44 magnetic insulators of 3d metals HSE06 missed the measured gap by 0.7 eV on average."}, "notes": ["HSE06's band edges were sought on its k-mesh, at points where the ground state's bands lie at or near their edges, and where its own levels pointed to a narrower gap. So a place that symmetry doesn't fix is usually taken from those bands, and is only rough.", "Coordinates of k are in the reciprocal axes of the conventional cell.", "The remaining notes are on the crystal's structure and ground state.", "r²SCAN can choose the wrong magnetic order, or give one to a crystal that really has none."], "structure": {"cell": {"a": 6.482, "b": 6.544, "c": 9.754, "alpha": 69.01, "beta": 78.73, "gamma": 84.29}, "sites": [["Ag", "2i", 0.0348, 0.1149, 0.2226], ["Ag", "2i", 0.2022, 0.3085, 0.4938], ["Ag", "2i", 0.4082, 0.1689, 0.8484], ["Ag", "2i", 0.4545, 0.6152, 0.8595], ["P", "2i", 0.1349, 0.715, 0.1197], ["P", "2i", 0.2865, 0.8064, 0.499], ["O", "2i", 0.0911, 0.2619, 0.8084], ["O", "2i", 0.1347, 0.6464, 0.488], ["O", "2i", 0.1561, 0.7303, 0.9542], ["O", "2i", 0.2126, 0.0424, 0.4079], ["O", "2i", 0.2358, 0.4939, 0.2054], ["O", "2i", 0.2621, 0.9083, 0.1206], ["O", "2i", 0.2729, 0.7907, 0.661], ["O", "2i", 0.5079, 0.7546, 0.4278]], "relaxed_in": "r²SCAN", "starting_structure": "a guess, made by putting other elements into another crystal's structure, and relaxing or resizing it with learned potentials"}, "values": {"band_gap_eV": 0.76, "gap_type": "indirect", "valence_top_at": "near k = (0.17, −0.08, 0.17)", "conduction_bottom_at": "zone-boundary point k = (0, 0, 0.5)", "least_direct_gap_eV": 0.8, "least_direct_gap_at": "zone-boundary point k = (0, 0, 0.5)", "sizes_of_the_largest_moments_within_atomic_spheres_μB": {"Ag": 0.53}}, "ground_state": {"method": "r²SCAN", "program": "dft", "energy_above_hull_meV_per_atom": 23, "band_gap_eV": 0.11, "magnetic_order": "antiferromagnetic"}, "notes_on_the_results": {"notes": ["At their nearest, the two edges' k-points lie 0.30 Å⁻¹ apart.", "The remaining notes are on the crystal's structure and ground state.", "The crystal lies 23 meV per atom above another structure of this formula, one built by analogy with a form of Ag₂SO₄, in space group Fddd."]}, "run_times": {"this_property": ["HSE06 single point with band energies, 3 runs (28 atoms, 24 k-points, spin-polarised): from 1.7 min to 3.6 min (both of those: bands at 5 k-points) on 16 vCPUs, summing to 8.0 min.", "PBEsol+U single point, 2 runs (28 atoms, 12 k-points, spin-polarised): 18 to 22 s each on 4 vCPUs (AMD EPYC).", "PBEsol+U search for the lowest filling of the orbitals (28 atoms, 12 k-points, spin-polarised, light settings): 33 s on 4 vCPUs (AMD EPYC).", "Together these used 2.2 vCPU-hours."]}}